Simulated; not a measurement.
{"series": "The ideal strength of bcc crystals in tension along [1 1 1]", "what_changes": "the crystal", "about": "These values are gathered from the members' own records, and the series may have further members that aren't given here. A pair of members is compared in the methods that have both. The methods disagree on it if two put it in opposite orders, each by more than any stated margin, and it's otherwise too close to tell if one is within that margin. Signs are counted likewise. A percentage is null where the mean size is within the margin. Agreement between methods doesn't show that they're right.", "quantities": [{"quantity": "the peak stress, in GPa", "methods_and_checks": ["The ideal strength is the first peak of the true stress against the engineering strain, along a path that keeps the cell's periodicity and the symmetry that the load leaves. It is an upper bound for a crystal with no defects, and real ones usually fail far below it. Each functional followed its own path in VASP 6.6.1 (a patched build). On the cases calculated so far, the main method missed its check against published measurements, most of them taken from abstracts or at second hand: the limit in tension should be at least the strength of the best whiskers, nanowires and sheets, and was 2.4 times that at the median of 31 axes. But it was over 10% below in 5, mostly fcc metals along [1 1 0], whose measurements are themselves doubtful. Over all, the order was right in 84% of the pairs whose measurements differ by over 30%."], "members": [{"member": "bcc V", "note": "In r²SCAN the path becomes unstable at about 27.2% strain and 28.1 GPa, which is 83% of its highest stress, by a long elastic wave that runs along about (1, 0, 0) in x, y and z and moves the atoms along (0, -0.8, -0.6). Beyond that the crystal would leave this path. It may fail there, or turn into a less symmetric form that carries more, which wasn't followed. ", "r2SCAN": 33.9, "PBEsol": 34.3, "RPBE": 30.4}, {"member": "bcc Fe", "note": "In PBEsol the path becomes unstable at about 23.5% strain and 31.5 GPa, which is 96% of its highest stress, by a long elastic wave that runs along about (1, 0, 0) in x, y and z and moves the atoms along (0, -0.7, -0.7). Beyond that the crystal would leave this path. It may fail there, or turn into a less symmetric form that carries more, which wasn't followed. The functionals can differ widely in Fe. In tension along [1 0 0], PBEsol's peak is over 80% higher than r²SCAN's and RPBE's.", "PBEsol": 32.8, "r2SCAN": 24.9, "RPBE": 24.6}, {"member": "bcc Nb", "note": "In r²SCAN the path becomes unstable at about 29.4% strain and 25.9 GPa, which is 92% of its highest stress, by a long elastic wave that runs along about (0.5, 0.9, 0) in x, y and z and moves the atoms along (0.5, -0.3, 0.8). Beyond that the crystal would leave this path. It may fail there, or turn into a less symmetric form that carries more, which wasn't followed.", "r2SCAN": 28.3, "PBEsol": 29.0, "RPBE": 26.0}, {"member": "bcc Mo", "note": "In r²SCAN the path becomes unstable at about 22.2% strain and 31.6 GPa, which is 98% of its highest stress, by a soft phonon at q = (1, 0, 0). Beyond that the crystal would leave this path. It may fail there, or turn into a less symmetric form that carries more, which wasn't followed.", "r2SCAN": 32.2, "PBEsol": 32.0, "RPBE": 28.9}, {"member": "bcc Ta", "note": "In r²SCAN the path becomes unstable at about 19.8% strain and 21.5 GPa, which is 71% of its highest stress, by a soft phonon at q = (0.5, 0.5, 0). Beyond that the crystal would leave this path. It may fail there, or turn into a less symmetric form that carries more, which wasn't followed. In r²SCAN the structure changes abruptly, or the stress dips, just past 8.8% strain and 12.3 GPa, so its highest stress may be another form's.", "r2SCAN": 30.3, "PBEsol": 30.2, "RPBE": 26.9}, {"member": "bcc W", "r2SCAN": 42.9, "PBEsol": 41.4, "RPBE": 38.2}], "agreement": {"margin": 0.2, "all methods": {"on_each_member's_sign": {"agree": 6, "disagree": 0}, "on_each_pair's_order": {"agree": 12, "disagree": 3}}, "PBEsol against r2SCAN": {"on_each_member's_sign": {"agree": 6, "disagree": 0}, "on_each_pair's_order": {"agree": 12, "disagree": 3}, "mean_difference": 1.2, "mean_absolute_difference_as_percent_of_the_mean_size": 5.6, "mean_absolute_difference_in_changes_between_members_as_percent_of_their_mean_size": 46.2}, "RPBE against r2SCAN": {"on_each_member's_sign": {"agree": 6, "disagree": 0}, "on_each_pair's_order": {"agree": 15, "disagree": 0}, "mean_difference": -2.92, "mean_absolute_difference_as_percent_of_the_mean_size": 9.1, "mean_absolute_difference_in_changes_between_members_as_percent_of_their_mean_size": 23.6}}}, {"quantity": "the strain at the peak, in per cent", "methods_and_checks": ["The ideal strength is the first peak of the true stress against the engineering strain, along a path that keeps the cell's periodicity and the symmetry that the load leaves. It is an upper bound for a crystal with no defects, and real ones usually fail far below it. Each functional followed its own path in VASP 6.6.1 (a patched build). On the cases calculated so far, the main method missed its check against published measurements, most of them taken from abstracts or at second hand: the limit in tension should be at least the strength of the best whiskers, nanowires and sheets, and was 2.4 times that at the median of 31 axes. But it was over 10% below in 5, mostly fcc metals along [1 1 0], whose measurements are themselves doubtful. Over all, the order was right in 84% of the pairs whose measurements differ by over 30%."], "members": [{"member": "bcc V", "note": "In r²SCAN the path becomes unstable at about 27.2% strain and 28.1 GPa, which is 83% of its highest stress, by a long elastic wave that runs along about (1, 0, 0) in x, y and z and moves the atoms along (0, -0.8, -0.6). Beyond that the crystal would leave this path. It may fail there, or turn into a less symmetric form that carries more, which wasn't followed. ", "r2SCAN": 37.5, "PBEsol": 35.0, "RPBE": 37.5}, {"member": "bcc Fe", "note": "In PBEsol the path becomes unstable at about 23.5% strain and 31.5 GPa, which is 96% of its highest stress, by a long elastic wave that runs along about (1, 0, 0) in x, y and z and moves the atoms along (0, -0.7, -0.7). Beyond that the crystal would leave this path. It may fail there, or turn into a less symmetric form that carries more, which wasn't followed. The functionals can differ widely in Fe. In tension along [1 0 0], PBEsol's peak is over 80% higher than r²SCAN's and RPBE's.", "PBEsol": 30.0, "r2SCAN": 30.0, "RPBE": 27.5}, {"member": "bcc Nb", "note": "In r²SCAN the path becomes unstable at about 29.4% strain and 25.9 GPa, which is 92% of its highest stress, by a long elastic wave that runs along about (0.5, 0.9, 0) in x, y and z and moves the atoms along (0.5, -0.3, 0.8). Beyond that the crystal would leave this path. It may fail there, or turn into a less symmetric form that carries more, which wasn't followed.", "r2SCAN": 36.4, "PBEsol": 35.0, "RPBE": 35.0}, {"member": "bcc Mo", "note": "In r²SCAN the path becomes unstable at about 22.2% strain and 31.6 GPa, which is 98% of its highest stress, by a soft phonon at q = (1, 0, 0). Beyond that the crystal would leave this path. It may fail there, or turn into a less symmetric form that carries more, which wasn't followed.", "r2SCAN": 25.0, "PBEsol": 22.5, "RPBE": 22.5}, {"member": "bcc Ta", "note": "In r²SCAN the path becomes unstable at about 19.8% strain and 21.5 GPa, which is 71% of its highest stress, by a soft phonon at q = (0.5, 0.5, 0). Beyond that the crystal would leave this path. It may fail there, or turn into a less symmetric form that carries more, which wasn't followed. In r²SCAN the structure changes abruptly, or the stress dips, just past 8.8% strain and 12.3 GPa, so its highest stress may be another form's.", "r2SCAN": 37.5, "PBEsol": 35.0, "RPBE": 35.0}, {"member": "bcc W", "r2SCAN": 25.0, "PBEsol": 25.0, "RPBE": 25.0}], "agreement": {"margin": 2.0, "all methods": {"on_each_member's_sign": {"agree": 6, "disagree": 0}, "on_each_pair's_order": {"agree": 11, "disagree": 0, "too_close_to_tell": 4}}, "PBEsol against r2SCAN": {"on_each_member's_sign": {"agree": 6, "disagree": 0}, "on_each_pair's_order": {"agree": 11, "disagree": 0, "too_close_to_tell": 4}, "mean_difference": -1.48, "mean_absolute_difference_as_percent_of_the_mean_size": 4.6, "mean_absolute_difference_in_changes_between_members_as_percent_of_their_mean_size": 19.8}, "RPBE against r2SCAN": {"on_each_member's_sign": {"agree": 6, "disagree": 0}, "on_each_pair's_order": {"agree": 11, "disagree": 0, "too_close_to_tell": 4}, "mean_difference": -1.48, "mean_absolute_difference_as_percent_of_the_mean_size": 4.6, "mean_absolute_difference_in_changes_between_members_as_percent_of_their_mean_size": 19.8}}}]}